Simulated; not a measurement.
{"reaction": "Ir(acac) + NH3 → IrH(acac)(NH2)", "what": "Oxidative addition in the gas: the metal inserts into the N–H bond of NH3.", "abbreviations": {"acac": "acetylacetonate, C5H7O2"}, "about": "One reaction of two uncharged molecules in the gas. The first is a precursor for atomic layer or chemical vapour deposition, a fragment of one or the product of its earlier exchanges, and the other a co-reactant, etchant, by-product or radical that it may meet. Such reactions run where doses overlap, and are only analogues of those on a surface. The reaction was listed by rule, so the same pair may react faster in another way, and its molecules may never have been made. Each is taken as a monomer, though some, such as BH3 and many of Al's, dimerise. Formulas show which atoms are joined, and no multiple bonds.", "method": {"program": "PySCF 2.15.1, in Gaussian basis sets with density fitting. Elements beyond Kr have scalar-relativistic core potentials, and lighter ones no relativity.", "search": "The learned potential OrbMol-v2 searched each molecule's shapes, conformers and spins. It sought the path from random guesses with the bonds half made, and by drawing the free molecules together, and followed each saddle down on both sides. Isomers of one complex are taken to interconvert freely.", "structures": "The lowest few forms of each molecule and the lowest path's saddles were relaxed in ωB97X-D3(BJ), in def2-TZVP with def2-SVP on C and H. So were that path's intermediates, and the reactants' complex and the deepest one where the potential binds them by over 34 kJ/mol, in one whole spin. That functional also gave the harmonic vibrations (by finite differences), the dipoles, the Mayer bond orders and the Hirshfeld charges, whose free atoms are spherical, spin-restricted Hartree–Fock ones.", "energies": "Single points on those structures in def2-TZVPD, with no counterpoise correction. ωB97M-V is the main method, and each molecule has the spin that is lowest in it. Open shells are unrestricted, and so is a singlet saddle, pair's complex or molecule with a partly filled d shell, where ωB97X-D3(BJ) finds that lower. Those states were tested for stability only in that functional, from which the others start. The d⁰ molecules of Cr, Ru and Os were tested too, unless a doubt says otherwise, but are taken as open shells only where all four functionals prefer that by 8 kJ/mol or more, since exact exchange favours it. Other singlet molecules are restricted and untested. r²SCAN has no exact exchange, and usually puts barriers too low. Spin–orbit coupling is left out, but for the levels of free O, OH and halogen atoms, which are from separate first-order PBE0 runs in our DFT code.", "CCSD(T)": "On restricted Hartree–Fock orbitals with a frozen core, in def2-TZVPP, plus MP2's change on going to def2-QZVPP. It isn't extrapolated to a complete basis. Transition metals' outer s and p shells, and the d shells of Ga to Br and In to I, are correlated in these valence bases with no counterpoise correction, which overbinds their saddles and complexes (by up to 26 kJ/mol, or 39%, in a few tests in MP2).", "thermal_terms": "Ideal gases at 1 bar, of rigid rotors with unscaled harmonic vibrations, each in one conformer. The entropy of modes under about 100 cm⁻¹ is damped by Grimme's formula. All the methods share these terms.", "rates": "Transition-state theory from the free reactants over each saddle, with Eckart's tunnelling. That is in series with their meeting, as hard spheres 5 Å across, and with the products' parting, by detailed balance with such a meeting (or for a single product, with its falling apart at kT/h). They're forward rates, in the limit of high pressure, with any complex in a steady state. An error of 10 kJ/mol changes one eightfold at 300 °C. The shared entropies' error can be tenfold too, and isn't in the spread."}, "known_errors": ["Against measurements on small molecules, ωB97M-V missed three of our five marks. Its reaction enthalpies are off by 7 kJ/mol on average (8%) in 27 cases with no transition metal, which passed, and by 20 (24%) in 14 with one, which missed. Its 16 rates of abstraction are off threefold on average, which passed. Its 12 other rates are off twentyfold, and their changes between like cases by 106%, which missed. The worst are its only two of transition metals: Ti(NMe2)4 with NH3 is ten million times too slow, for no known reason, and Fe(CO)4 with H2, which changes spin, 20,000 times too fast. Its 20 activation energies are off by 7 kJ/mol (42%), which missed. In that order CCSD(T), which lacks that Ti case, is off by 6%, 16%, elevenfold, eightfold and 21%. Four more cases have no calculated rate. Nearly all the rates are of silanes and germanes, and none is of Mo, W, Ru, Rh or Ir, nor of an exchange between centres, a silylation, an addition to an oxo or a transfer of O.", "In 47 random cases with a rate, most of them small, a separate search from other random starts gave one over ten times higher in 1 (2%), by 300,000 times, and over ten times lower in 2.", "DFT refines only the potential's lowest saddle for a stage, unless that fails. "], "molecules": {"Ir(acac)": {"spin": "singlet", "charges_e": ["Ir +0.05"], "dipole_D": 2.35, "symmetry_number": 2}, "NH3": {"spin": "singlet", "reacting_bonds": ["N–H 1.01 Å, order 1.00"], "charges_e": ["N -0.33"], "dipole_D": 1.7, "symmetry_number": 3}, "IrH(acac)(NH2)": {"spin": "singlet", "other_spins_over_it_kJ_mol": {"triplet": {"ωB97M-V": 30.0, "PW6B95-D3(BJ)": 36.9, "PBE0-D3(BJ)": 27.9, "r²SCAN-D4": 23.9}}, "reacting_bonds": ["Ir–N 1.88 Å, order 1.26", "Ir–H 1.55 Å, order 0.98"], "charges_e": ["Ir +0.17"], "dipole_D": 4.49, "symmetry_number": 1}}, "the_parted_bond_in_the_product": "N–H 2.38 Å, order 0.02", "reaction_enthalpy_at_298_K_kJ_mol": {"ωB97M-V": -204.9, "PW6B95-D3(BJ)": -199.3, "PBE0-D3(BJ)": -206.1, "r²SCAN-D4": -218.8, "CCSD(T)": -230.2, "range": "30.9 kJ/mol, 15% of their mean size", "signs": "agree"}, "of_which_zero_point_kJ_mol": 2.1, "reaction_entropy_at_298_K_J_mol_K": -148.5, "ωB97M-V_reaction_free_energy_at_1_bar_kJ_mol": {"100 °C": -149.5, "200 °C": -134.9, "300 °C": -120.5, "400 °C": -106.5}, "paths": [{"whole_spin": "singlet", "tries": 88, "path": "The lowest found. A lower one may exist.", "stages": [{"saddle_between": "the reactants' complex and the product, by descents on the potential, whose saddle is like this one", "imaginary_mode_cm-1": "1059i", "enthalpy_over_the_free_reactants_at_298_K_kJ_mol": {"ωB97M-V": -67.7, "PW6B95-D3(BJ)": -64.8, "PBE0-D3(BJ)": -75.6, "r²SCAN-D4": -84.9, "CCSD(T)": -75.8, "range": "20.1 kJ/mol, 27% of their mean size", "signs": "agree"}, "of_which_zero_point_kJ_mol": -4.3, "entropy_at_298_K_J_mol_K": -140.8, "parting": ["N–H 1.47 Å, order 0.34"], "forming": ["Ir–N 2.05 Å, order 0.68", "Ir–H 1.60 Å, order 0.72"], "charge_on_the_first_reactants_atoms_e": 0.06, "structure_Å": "Ir 0.00 0.00 0.00; C -3.04 -3.00 0.31; H -3.17 -3.85 0.99; H -3.92 -2.34 0.38; H -3.00 -3.37 -0.73; C -1.80 -2.20 0.60; O -1.60 -1.21 -0.18; C -0.96 -2.57 1.67; H -1.27 -3.44 2.26; C 0.24 -1.97 2.04; C 1.03 -2.52 3.20; H 1.16 -1.73 3.96; H 0.55 -3.39 3.66; H 2.04 -2.80 2.86; O 0.81 -0.96 1.49; N 1.66 1.20 0.02; H 0.37 1.39 0.71; H 2.27 1.15 0.83; H 1.71 2.12 -0.39"}], "lowest_complexes_found": [{"what": "the reactants' complex", "enthalpy_over_the_free_reactants_at_298_K_kJ_mol": {"ωB97M-V": -169.5, "PW6B95-D3(BJ)": -165.7, "PBE0-D3(BJ)": -171.4, "r²SCAN-D4": -169.6, "range": "5.7 kJ/mol, 3% of their mean size", "signs": "agree"}, "entropy_at_298_K_J_mol_K": -144.8, "parting": ["N–H 1.02 Å, order 0.96"], "forming": ["Ir–N 2.10 Å, order 0.56", "Ir–H 2.56 Å, order 0.00"], "charge_on_the_first_reactants_atoms_e": -0.25}]}], "rates": {"°C": [100, 200, 300, 400], "log10_rate_constant_cm3_per_molecule_and_s": {"ωB97M-V": [-9.3, -9.2, -9.2, -9.2], "PW6B95-D3(BJ)": [-9.3, -9.2, -9.2, -9.2], "PBE0-D3(BJ)": [-9.3, -9.2, -9.2, -9.1], "r²SCAN-D4": [-9.3, -9.2, -9.2, -9.1], "CCSD(T)": [-9.3, -9.2, -9.2, -9.1], "range": [0.0, 0.0, 0.0, 0.1]}, "ωB97M-V_log10_chance_per_collision": [0.0, 0.0, 0.0, 0.0], "ωB97M-V_limited_at_300_°C_by": "the reactants' meeting, so this is only a ceiling, and the need to line up can make the real rate far lower", "ωB97M-V_tunnelling_factor_at_the_highest_saddle": [1.0, 1.0, 1.0, 1.0]}, "doubts": ["A single product has to lose its energy in collisions, so at a reactor's low pressure the rate can be far lower, or the product may fall apart in another way.", "Some of these results are doubtful; see the notes after them."], "notes_on_the_results": {"doubts": ["Its highest saddle lies below the free reactants in electronic energy, where transition-state theory overstates the rate. No barrier was sought on the way into the complex before it."]}, "run_times": ["search over shapes, conformers and spins, with the learned potential OrbMol-v2, 3 runs (4 to 19 atoms): 12 to 76 s each on 4 vCPUs (AMD EPYC, Intel Xeon).", "ωB97X-D3(BJ) relaxations and vibrations, and single points in four functionals, in PySCF, 2 runs (15 to 19 atoms): 2,078 to 3,037 s each on 8 vCPUs (AMD EPYC).", "ωB97X-D3(BJ) relaxations and vibrations, and single points in four functionals, in PySCF (4 atoms): 16 s on 4 vCPUs (AMD EPYC).", "search for a reaction's path, with the learned potential OrbMol-v2 (19 atoms): 525 s on 16 vCPUs (AMD EPYC).", "ωB97X-D3(BJ) saddle search and vibrations, and single points in four functionals, in PySCF (19 atoms): 1,345 s on 8 vCPUs (AMD EPYC).", "ωB97X-D3(BJ) relaxation of a complex, its vibrations, and single points in four functionals, in PySCF (19 atoms): 2,078 s on 8 vCPUs (AMD EPYC).", "CCSD(T) in a triple-zeta basis, and MP2 in that and a quadruple-zeta one, in PySCF, 3 runs (15 to 19 atoms): 4,053 to 10,397 s each on 32 vCPUs (AMD EPYC).", "CCSD(T) in a triple-zeta basis, and MP2 in that and a quadruple-zeta one, in PySCF (4 atoms): 8 s on 4 vCPUs (AMD EPYC).", "ωB97X-D3(BJ) relaxations and vibrations, and single points in four functionals, in PySCF (19 atoms): 704 s on 16 vCPUs (AMD EPYC)."]}